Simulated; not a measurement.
{"subject": "Diffusion of Si in place of Ni, with one Ni vacancy, along the Σ5 (310)[001] symmetric tilt boundary of NiAl (CsCl type)", "series": ["Vacancies, alone or with a guest, diffusing along the Σ5 (310)[001] symmetric tilt boundary of NiAl (CsCl type), in which the moving element changes", "Diffusion of Si in place of Ni, with one Ni vacancy, along grain boundaries of NiAl (CsCl type), in which the boundary changes"], "method": "Plane-wave PAW r²SCAN, at a cutoff of 480 eV, with no spin–orbit coupling, zero-point energy, tunnelling or entropy. The periodic cell has 168 sites and one defect, 8.6 Å from its images. Its size is fixed, as are the atoms at its second boundary, 13.1 Å away. The perfect crystal's cell has 128 sites, and meshes that are about as dense. A learned potential proposed the defect's forms and the hops between them, some of several atoms at once, within about 4.5 Å of the boundary. An optimiser of ours then relaxed on r²SCAN's forces the forms that might be lowest, and the forms and saddles of the lowest routes, aiming at 0.03 eV/Å, on 5 k-points and with a Gaussian smearing of 0.25 eV. Those runs had no spin. It passed by those of the host's hops that the potential, corrected by the case's DFT results, put about 0.3 eV or more under their route's top. For some lesser hop it found only a path that stays under the route's top, and no saddle. Hops in which atoms pass from site to site in a ring round the cell, or that take an antisite about half its width from the rest of the defect, were left out. Each relaxed hop was traced from end to end, in steps that move no atom by more than about 1 Å, so a short one may have no points but its ends and its top. No frequencies were calculated. Each energy is a single point on 28 k-points, with a search for lower electronic states, extrapolated from a smearing of 0.15 eV. There the program solves a few k-points and interpolates to the rest, and the search's trials take a coarser mesh. The other methods are such single points on r²SCAN's deciding structures, on 28 k-points, scaled to their own volume of NiAl: PBEsol (360 eV, lengths × 0.9993) and RPBE (360 eV, lengths × 1.0186). Lengths, charges and moments are r²SCAN's. A route is a chain of hops that carries Si on without end, at least partly along the named direction, and its migration barrier is its highest point over that defect's lowest form. A guest and its vacancy or extra atom travel together, within about half the cell's width, so routes on which they part are left out. Of the host's atoms only Ni was sent from site to site, so forms and routes with antisites weren't sought, though any that turned up count. They could raise or lower the barrier. Each migration barrier counts from the lowest state in its own cell, so where the boundary binds the mover it can have a higher one than the crystal and still carry more.", "known_errors": "In random cases without a gap, a second search, twice as hard and on another potential, changed the easiest direction's value by 0.03 eV on average (2% of the mean value), and by over 0.1 eV in 4 of 32, and the other direction's by 0.02 eV on average (1% of the mean value), and by over 0.1 eV in 3 of 32. In tests, mostly of metals' grain boundaries, a new search in a cell of about twice the area changed the easiest direction's value by 0.15 eV on average (8% of the mean value), and by over 0.1 eV in 7 of 12, and the other direction's by 0.13 eV on average (6% of the mean value), and by over 0.1 eV in 3 of 11. One ordered boundary or interface at 0 K isn't a real one, which is more disordered and has many routes. ", "lab_check": "Too few measurements could be compared to pass or fail our migration barriers in conducting compounds. The mean error of r²SCAN was 1.56 eV for 3 loosely measured activation energies of guests in films of TiN (205% of their size, with all of ours too high). Such measurements disagree widely, and a film may have open gaps between its grains.", "clean_boundary": {"method": "r²SCAN", "crystal": "CsCl type", "sigma": 5, "disorientation_deg": 36.87, "energy_J_m2": 1.22, "excess_volume_A": 0.39, "work_of_separation_J_m2": 3.52, "roomiest_hole_radius_A": 2.18, "roomiest_hole_radius_in_the_bulk_A": 1.6, "repeat_in_coincidence_cells": 1, "found_by": "A search of 664 trials on interatomic potentials, ranked by the learned PET-MAD, varied the grains' slide, the boundary's number of atoms and its repeat, at the crystal's composition. r²SCAN relaxed the lowest candidates, and this is the lowest of those that ended soundly, or the simplest that ties with it."}, "doubts": ["At the boundary a lone Ni vacancy's lowest route passes through antisites in r²SCAN. Those weren't sought systematically beside the guest, so the guest's barrier may be too high, and its values don't compare with that vacancy's.", "Some of these results are doubtful; see the notes after them."], "in_the_perfect_crystal": [{"defect": "Si in place of Ni, with one Ni vacancy", "searched": {"PET-MAD": {"starts": 20, "forms": 7, "paths": 30}, "r²SCAN": {"forms": 6, "paths": 3, "further_tops_looked_at": 1}}, "forms": [{"form": "A", "Si": {"neighbours_A": {"Ni": [2.33, 2.38, 2.38, 2.41, 2.41, 2.44], "Al": [2.57, 2.73, 2.73, 2.86, 2.92]}, "next_atom_beyond_those_A": 3.11, "Voronoi_volume_A3": 12.3, "from_the_nearest_Ni_site_A": 2.32}, "antisites": ["Al on Ni, 4.0 Å from the empty site", "Si on Al, 2.5 Å from the empty site"], "element_of_the_empty_site": "Ni", "emptiest_Ni_site_before_it_was_emptied": {"neighbours_A": {"Al": [2.48, 2.48, 2.48, 2.48, 2.48, 2.48, 2.48, 2.48], "Ni": [2.86, 2.86, 2.86, 2.86, 2.86, 2.86]}, "next_atom_beyond_those_A": 4.05, "Voronoi_volume_A3": 11.7}, "nearest_atom_to_that_site_now_A": 0.08, "Si_to_that_A": 2.65, "host_atoms_well_off_their_sites": 1, "over_the_lowest_form_eV": {"r²SCAN": 0.0}}, {"form": "B", "Si": {"neighbours_A": {"Al": [2.56, 2.56, 2.57, 2.57, 2.58, 2.58, 2.6, 2.6], "Ni": [2.77, 2.77, 2.78, 2.8, 2.9, 2.9]}, "next_atom_beyond_those_A": 4.0, "Voronoi_volume_A3": 12.6, "from_the_nearest_Ni_site_A": 0.06, "Bader_charge_e": -1.73}, "emptiest_Ni_site_before_it_was_emptied": {"neighbours_A": {"Al": [2.48, 2.48, 2.48, 2.48, 2.48, 2.48, 2.48, 2.48], "Ni": [2.86, 2.86, 2.86, 2.86, 2.86, 2.86]}, "next_atom_beyond_those_A": 4.05, "Voronoi_volume_A3": 11.7}, "nearest_atom_to_that_site_now_A": 2.36, "Si_to_that_A": 3.99, "over_the_lowest_form_eV": {"r²SCAN": 0.19}}, {"form": "C", "Si": {"neighbours_A": {"Ni": [2.32, 2.38, 2.38, 2.38, 2.38, 2.39], "Al": [2.61, 2.75, 2.82, 2.82]}, "next_atom_beyond_those_A": 2.98, "Voronoi_volume_A3": 12.3, "from_the_nearest_Ni_site_A": 2.34, "Bader_charge_e": -0.17}, "antisites": ["Al on Ni, 2.9 Å from the empty site", "Si on Al, 2.5 Å from the empty site"], "element_of_the_empty_site": "Ni", "emptiest_Ni_site_before_it_was_emptied": {"neighbours_A": {"Al": [2.48, 2.48, 2.48, 2.48, 2.48, 2.48, 2.48, 2.48], "Ni": [2.86, 2.86, 2.86, 2.86, 2.86, 2.86]}, "next_atom_beyond_those_A": 4.05, "Voronoi_volume_A3": 11.7}, "nearest_atom_to_that_site_now_A": 0.06, "Si_to_that_A": 2.63, "host_atoms_well_off_their_sites": 1, "over_the_lowest_form_eV": {"r²SCAN": 0.25}}], "main_hops": [{"hop": 1, "between_forms": ["B", "A"], "atoms_that_move_A": [["Si", 2.31], ["Al", 2.29]], "Si_at_the_top": {"neighbours_A": {"Ni": [2.33, 2.43, 2.43, 2.95, 2.98], "Al": [2.46, 2.46, 2.46, 2.57, 2.8, 2.91, 2.91]}, "next_atom_beyond_those_A": 3.35, "Voronoi_volume_A3": 12.9}, "top_over_its_two_ends_eV": {"r²SCAN": [0.95, 1.14]}, "top_over_the_lowest_form_eV": {"r²SCAN": 1.14}}, {"hop": 2, "between_forms": ["A", "C"], "atoms_that_move_A": [["Ni", 2.85]], "Ni_at_the_top": {"neighbours_A": {"Si": [2.08], "Al": [2.26, 2.3, 2.5], "Ni": [2.71]}, "next_atom_beyond_those_A": 2.74, "Voronoi_volume_A3": 14.8}, "top_over_its_two_ends_eV": {"r²SCAN": [2.18, 1.92]}, "top_over_the_lowest_form_eV": {"r²SCAN": 2.18}}], "lowest_route_in_any_direction": {"hops_in_a_repeat": 14, "repeat_A": 5.73, "highest_hop": 2, "migration_barrier_eV": {"r²SCAN": 2.18, "PBEsol": 2.05, "RPBE": 1.81}}}], "at_the_boundary": [{"defect": "Si in place of Ni, with one Ni vacancy", "searched": {"PET-MAD": {"starts": 91, "forms": 148, "paths": 555}, "r²SCAN": {"forms": 23, "paths": 16, "further_tops_looked_at": 1}}, "forms": [{"form": "A", "Si": {"height_A": 0.0, "neighbours_A": {"Ni": [2.34, 2.34, 2.34, 2.82], "Al": [2.47, 2.47, 2.6]}, "next_atom_beyond_those_A": 3.2, "Voronoi_volume_A3": 15.6, "from_the_nearest_Ni_site_A": 1.66}, "emptiest_Ni_site_before_it_was_emptied": {"height_A": 1.18, "neighbours_A": {"Ni": [2.36, 2.74, 2.75, 2.86, 2.86], "Al": [2.41, 2.41, 2.44, 2.44, 2.59, 2.59]}, "next_atom_beyond_those_A": 3.1, "Voronoi_volume_A3": 12.6}, "nearest_atom_to_that_site_now_A": 1.67, "Si_to_that_A": 1.67, "over_the_lowest_form_eV": {"r²SCAN": 0.0}}, {"form": "B", "Si": {"height_A": 0.22, "neighbours_A": {"Ni": [2.16, 2.24, 2.33, 2.36, 2.56], "Al": [2.4, 2.5, 2.71]}, "next_atom_beyond_those_A": 3.12, "Voronoi_volume_A3": 12.6, "from_the_nearest_Ni_site_A": 1.71}, "emptiest_Ni_site_before_it_was_emptied": {"height_A": 2.97, "neighbours_A": {"Al": [2.41, 2.41, 2.44, 2.44, 2.5, 2.5, 2.53, 2.53], "Ni": [2.76, 2.86, 2.86, 2.87, 2.96, 3.06]}, "next_atom_beyond_those_A": 3.98, "Voronoi_volume_A3": 11.7}, "nearest_atom_to_that_site_now_A": 2.13, "Si_to_that_A": 4.27, "over_the_lowest_form_eV": {"r²SCAN": 0.08}}, {"form": "C", "Si": {"height_A": 0.0, "neighbours_A": {"Ni": [2.16, 2.16, 2.39, 2.4], "Al": [2.41, 2.41, 2.65]}, "next_atom_beyond_those_A": 3.3, "Voronoi_volume_A3": 13.5, "from_the_nearest_Ni_site_A": 2.03}, "emptiest_Ni_site_before_it_was_emptied": {"height_A": 1.18, "neighbours_A": {"Ni": [2.36, 2.74, 2.75, 2.86, 2.86], "Al": [2.41, 2.41, 2.44, 2.44, 2.59, 2.59]}, "next_atom_beyond_those_A": 3.1, "Voronoi_volume_A3": 12.6}, "nearest_atom_to_that_site_now_A": 2.05, "Si_to_that_A": 2.05, "over_the_lowest_form_eV": {"r²SCAN": 0.22}}, {"form": "D", "Si": {"height_A": 0.2, "neighbours_A": {"Ni": [2.14, 2.24, 2.33, 2.35, 2.53], "Al": [2.37, 2.49, 2.74]}, "next_atom_beyond_those_A": 3.12, "Voronoi_volume_A3": 12.6, "from_the_nearest_Ni_site_A": 1.7}, "emptiest_Ni_site_before_it_was_emptied": {"height_A": 1.18, "neighbours_A": {"Ni": [2.36, 2.74, 2.75, 2.86, 2.86], "Al": [2.41, 2.41, 2.44, 2.44, 2.59, 2.59]}, "next_atom_beyond_those_A": 3.1, "Voronoi_volume_A3": 12.6}, "nearest_atom_to_that_site_now_A": 2.23, "Si_to_that_A": 4.27, "over_the_lowest_form_eV": {"r²SCAN": 0.25}}, {"form": "E", "Si": {"height_A": 0.0, "neighbours_A": {"Ni": [2.19, 2.27, 2.28, 2.36, 2.68], "Al": [2.47, 2.48, 2.66]}, "next_atom_beyond_those_A": 3.27, "Voronoi_volume_A3": 12.8, "from_the_nearest_Ni_site_A": 1.72}, "emptiest_Ni_site_before_it_was_emptied": {"height_A": 1.18, "neighbours_A": {"Ni": [2.36, 2.74, 2.75, 2.86, 2.86], "Al": [2.41, 2.41, 2.44, 2.44, 2.59, 2.59]}, "next_atom_beyond_those_A": 3.1, "Voronoi_volume_A3": 12.6}, "nearest_atom_to_that_site_now_A": 2.07, "Si_to_that_A": 4.14, "host_atoms_well_off_their_sites": 1, "over_the_lowest_form_eV": {"r²SCAN": 0.43}}, {"form": "F", "Si": {"height_A": 1.88, "neighbours_A": {"Ni": [2.39, 2.54, 2.9], "Al": [2.5, 2.58, 2.59, 2.61, 2.63, 2.64, 2.71, 2.77]}, "next_atom_beyond_those_A": 3.14, "Voronoi_volume_A3": 13.3, "from_the_nearest_Ni_site_A": 0.23}, "emptiest_Ni_site_before_it_was_emptied": {"height_A": 2.97, "neighbours_A": {"Al": [2.41, 2.41, 2.44, 2.44, 2.5, 2.5, 2.53, 2.53], "Ni": [2.76, 2.86, 2.86, 2.87, 2.96, 3.06]}, "next_atom_beyond_those_A": 3.98, "Voronoi_volume_A3": 11.7}, "nearest_atom_to_that_site_now_A": 2.17, "Si_to_that_A": 4.06, "over_the_lowest_form_eV": {"r²SCAN": 1.31}}, {"form": "G", "Si": {"height_A": 2.04, "neighbours_A": {"Ni": [2.45, 2.62, 2.84, 3.21], "Al": [2.54, 2.58, 2.61, 2.62, 2.63, 2.67, 2.72, 2.83]}, "next_atom_beyond_those_A": 3.83, "Voronoi_volume_A3": 13.9, "from_the_nearest_Ni_site_A": 0.27}, "antisites": ["Ni on Al, 2.5 Å from the empty site"], "atoms_between_sites": ["Al"], "element_of_the_empty_site": "Ni", "emptiest_Ni_site_before_it_was_emptied": {"height_A": 1.18, "neighbours_A": {"Ni": [2.36, 2.74, 2.75, 2.86, 2.86], "Al": [2.41, 2.41, 2.44, 2.44, 2.59, 2.59]}, "next_atom_beyond_those_A": 3.1, "Voronoi_volume_A3": 12.6}, "nearest_atom_to_that_site_now_A": 1.56, "Si_to_that_A": 2.81, "host_atoms_well_off_their_sites": 2, "over_the_lowest_form_eV": {"r²SCAN": 2.06}}, {"form": "H", "Si": {"height_A": 1.47, "neighbours_A": {"Ni": [2.21, 2.37, 2.49, 2.66], "Al": [2.35, 2.56, 2.64, 2.78, 2.83]}, "next_atom_beyond_those_A": 2.97, "Voronoi_volume_A3": 14.7, "from_the_nearest_Ni_site_A": 2.17}, "antisites": ["Si on Al, 2.5 Å from the empty site"], "atoms_between_sites": ["Al"], "element_of_the_empty_site": "Ni", "emptiest_Ni_site_before_it_was_emptied": {"height_A": 2.01, "neighbours_A": {"Al": [2.45, 2.45, 2.46, 2.46, 2.52, 2.52, 2.6, 2.6], "Ni": [2.75, 2.85, 2.86, 2.86, 2.96]}, "next_atom_beyond_those_A": 3.97, "Voronoi_volume_A3": 12.3}, "nearest_atom_to_that_site_now_A": 2.29, "Si_to_that_A": 2.64, "host_atoms_well_off_their_sites": 1, "over_the_lowest_form_eV": {"r²SCAN": 2.91}}, {"form": "I", "Si": {"height_A": 2.03, "neighbours_A": {"Ni": [2.45, 2.65, 2.69], "Al": [2.54, 2.59, 2.61, 2.62, 2.65, 2.72, 2.73, 2.85]}, "next_atom_beyond_those_A": 3.24, "Voronoi_volume_A3": 14.0, "from_the_nearest_Ni_site_A": 0.25}, "antisites": ["Ni on Al, 2.5 Å from the empty site"], "atoms_between_sites": ["Al", "Ni"], "element_of_the_empty_site": "Ni", "emptiest_Ni_site_before_it_was_emptied": {"height_A": 0.0, "neighbours_A": {"Al": [2.55, 2.55, 2.55, 2.55, 2.56, 2.56, 2.56, 2.56], "Ni": [2.86, 2.86, 3.06, 3.06, 3.1, 3.1]}, "next_atom_beyond_those_A": 4.09, "Voronoi_volume_A3": 13.4}, "nearest_atom_to_that_site_now_A": 2.08, "Si_to_that_A": 4.04, "host_atoms_well_off_their_sites": 3, "over_the_lowest_form_eV": {"r²SCAN": 3.24}}], "main_hops": [{"hop": 1, "between_forms": ["D", "C"], "atoms_that_move_A": [["Si", 2.52]], "Si_at_the_top": {"height_A": 0.67, "neighbours_A": {"Ni": [2.13, 2.47, 2.71], "Al": [2.51, 2.57, 2.82, 2.82, 2.85]}, "next_atom_beyond_those_A": 2.88, "Voronoi_volume_A3": 13.9}, "top_over_its_two_ends_eV": {"r²SCAN": [0.35, 0.39]}, "top_over_the_lowest_form_eV": {"r²SCAN": 0.6}}, {"hop": 2, "between_forms": ["A", "E"], "atoms_that_move_A": [["Ni", 2.13]], "Ni_at_the_top": {"height_A": 0.7, "neighbours_A": {"Al": [2.26, 2.43, 2.45], "Ni": [2.31], "Si": [2.41]}, "next_atom_beyond_those_A": 2.75, "Voronoi_volume_A3": 13.6}, "top_over_its_two_ends_eV": {"r²SCAN": [0.99, 0.56]}, "top_over_the_lowest_form_eV": {"r²SCAN": 0.99}}, {"hop": 3, "between_forms": ["F", "H"], "atoms_that_move_A": [["Si", 2.57], ["Al", 2.2]], "Si_at_the_top": {"height_A": 1.6, "neighbours_A": {"Ni": [2.31, 2.46], "Al": [2.38, 2.47, 2.48]}, "next_atom_beyond_those_A": 2.77, "Voronoi_volume_A3": 15.8}, "top_over_its_two_ends_eV": {"r²SCAN": [2.25, 0.65]}, "top_over_the_lowest_form_eV": {"r²SCAN": 3.56}}, {"hop": 4, "between_forms": ["G", "I"], "atoms_that_move_A": [["Ni", 2.54]], "Ni_at_the_top": {"height_A": 0.05, "neighbours_A": {"Al": [2.24, 2.26, 2.31], "Ni": [2.35, 2.42, 2.68, 2.7]}, "next_atom_beyond_those_A": 3.01, "Voronoi_volume_A3": 13.6}, "top_over_its_two_ends_eV": {"r²SCAN": [1.58, 0.4]}, "top_over_the_lowest_form_eV": {"r²SCAN": 3.64}}], "lowest_route_along_[001]": {"hops_in_a_repeat": 7, "repeat_A": {"[001]": 2.86, "[1-30]": 0.0}, "highest_hop": 2, "migration_barrier_eV": {"r²SCAN": 0.99, "PBEsol": 0.84, "RPBE": 0.8}}, "lowest_route_along_[1-30]": {"hops_in_a_repeat": 28, "repeat_A": {"[001]": 2.86, "[1-30]": 9.06}, "highest_hop": 4, "migration_barrier_eV": {"r²SCAN": 3.64, "PBEsol": 3.42, "RPBE": 3.15}}}], "result": {"in the perfect crystal": {"migration_barrier_eV": {"r²SCAN": 2.18, "PBEsol": 2.05, "RPBE": 1.81}}, "along [001]": {"migration_barrier_eV": {"r²SCAN": 0.99, "PBEsol": 0.84, "RPBE": 0.8}}, "along [1-30]": {"migration_barrier_eV": {"r²SCAN": 3.64, "PBEsol": 3.42, "RPBE": 3.15}}, "segregation_energy_eV_negative_if_bound": {"r²SCAN": -1.55, "PBEsol": -1.57, "RPBE": -1.44}, "easiest_top_over_the_lowest_state_in_the_perfect_crystal_eV": {"r²SCAN": -0.56, "PBEsol": -0.73, "RPBE": -0.64}, "easiest_direction_less_the_perfect_crystal_eV": {"r²SCAN": -1.18, "PBEsol": -1.21, "RPBE": -1.02}, "agreement": "The methods agree on the sign. In r²SCAN, PBEsol and RPBE the migration barrier is lower along the boundary. They span 0.19 eV, or 16% of the largest.", "with_the_segregation_energy_counted": {"about": "That difference plus the segregation energy is the change in the activation energy of the flux that this defect carries, while it's dilute and in equilibrium with the perfect crystal. A strongly bound one soon fills its sites, and then gains less. Another defect may carry more.", "easiest_direction_less_the_perfect_crystal_eV": {"r²SCAN": -2.74, "PBEsol": -2.78, "RPBE": -2.45}, "agreement": "The methods agree on the sign. In r²SCAN, PBEsol and RPBE that flux has a lower activation energy along the boundary. They span 0.33 eV, or 12% of the largest."}, "log10_rates": {"about": "The common logarithm of (kT/h) exp(−E/kT), per second, with that migration barrier as E. The prefactor is assumed, and entropies and correlation are left out, so it may be off by a few powers of ten. It's for a defect that is already there.", "at_100_C": {"easiest direction": {"r²SCAN": -0.5, "PBEsol": 1.5, "RPBE": 2.1, "spread": 2.6}, "perfect crystal": {"r²SCAN": -16.6, "PBEsol": -14.8, "RPBE": -11.6, "spread": 5.0}}, "at_400_C": {"easiest direction": {"r²SCAN": 5.7, "PBEsol": 6.9, "RPBE": 7.2, "spread": 1.5}, "perfect crystal": {"r²SCAN": -3.2, "PBEsol": -2.2, "RPBE": -0.4, "spread": 2.8}}}}, "structures": {"of": "Si in place of Ni, with one Ni vacancy, at the boundary, relaxed in r²SCAN", "cell_A": [[8.5913, 0.0, 0.0], [0.0, 9.056, 0.0], [0.0, 0.0, 26.1439]], "boundary_at_z_A": 13.07, "symbols": "Al Al Al Al Al Al Al Al Al Al Al Al Al Al Al Ni Ni Ni Ni Ni Ni Ni Ni Ni Al Al Al Al Al Al Al Al Al Al Al Al Al Al Al Al Al Al Al Al Al Al Al Al Al Al Al Al Al Al Al Al Al Al Al Al Al Al Al Al Al Al Al Al Al Al Al Al Al Al Al Al Al Al Al Al Al Al Al Al Al Al Al Al Al Al Al Al Al Ni Ni Ni Ni Ni Ni Ni Ni Ni Ni Ni Ni Ni Ni Ni Ni Ni Ni Ni Ni Ni Ni Ni Ni Ni Ni Ni Ni Ni Ni Ni Ni Ni Ni Ni Ni Ni Ni Ni Ni Ni Ni Ni Ni Ni Ni Ni Ni Ni Ni Ni Ni Ni Ni Ni Ni Ni Ni Ni Ni Ni Ni Ni Ni Ni Ni Ni Ni Ni Ni Ni Ni Ni Si", "lowest_form_A": [[1.43, 5.4, 0.0], [1.43, 2.71, 1.27], [1.43, 0.0, 1.85], [1.43, 0.0, 24.29], [1.43, 2.71, 24.87], [4.3, 5.4, 0.0], [4.3, 2.71, 1.27], [4.3, 0.0, 1.85], [4.3, 0.0, 24.29], [4.3, 2.71, 24.87], [7.16, 5.4, 0.0], [7.16, 2.71, 1.27], [7.16, 0.0, 1.85], [7.16, 0.0, 24.29], [7.16, 2.71, 24.87], [0.0, 1.01, 0.0], [0.0, 7.2, 1.18], [0.0, 7.2, 24.96], [2.86, 1.01, 0.0], [2.86, 7.2, 1.18], [2.86, 7.2, 24.96], [5.73, 1.01, 0.0], [5.73, 7.2, 1.18], [5.73, 7.2, 24.96], [1.43, 6.34, 2.92], [1.43, 3.62, 3.85], [1.44, 0.89, 4.73], [1.44, 7.26, 5.59], [1.43, 4.51, 6.54], [1.43, 1.78, 7.47], [1.44, 8.15, 8.3], [1.43, 5.42, 9.21], [1.39, 2.68, 10.21], [1.46, 8.99, 11.0], [1.45, 6.38, 11.78], [1.42, 3.75, 13.07], [1.46, 6.38, 14.36], [1.46, 8.99, 15.14], [1.39, 2.68, 15.94], [1.43, 5.42, 16.94], [1.44, 8.15, 17.85], [1.44, 1.78, 18.68], [1.43, 4.51, 19.6], [1.44, 7.26, 20.56], [1.44, 0.89, 21.42], [1.43, 3.62, 22.3], [1.43, 6.34, 23.23], [4.3, 6.34, 2.91], [4.3, 3.62, 3.85], [4.3, 0.89, 4.73], [4.3, 7.26, 5.58], [4.3, 4.51, 6.54], [4.31, 1.79, 7.47], [4.31, 8.17, 8.31], [4.31, 5.41, 9.22], [4.3, 2.73, 10.14], [4.31, 9.02, 11.17], [4.3, 6.35, 11.8], [4.28, 3.66, 13.07], [4.3, 6.35, 14.35], [4.31, 9.02, 14.98], [4.3, 2.73, 16.01], [4.31, 5.41, 16.92], [4.31, 8.17, 17.83], [4.31, 1.79, 18.68], [4.3, 4.51, 19.6], [4.3, 7.26, 20.56], [4.3, 0.89, 21.42], [4.3, 3.62, 22.3], [4.3, 6.34, 23.23], [7.16, 6.34, 2.92], [7.16, 3.62, 3.85], [7.16, 0.89, 4.72], [7.16, 7.26, 5.58], [7.16, 4.51, 6.54], [7.15, 1.79, 7.46], [7.15, 8.15, 8.3], [7.15, 5.42, 9.22], [7.19, 2.68, 10.24], [7.19, 9.11, 11.24], [7.15, 6.38, 11.8], [7.2, 3.59, 13.07], [7.15, 6.38, 14.35], [7.2, 9.11, 14.9], [7.2, 2.68, 15.9], [7.15, 5.43, 16.93], [7.15, 8.15, 17.84], [7.15, 1.79, 18.68], [7.17, 4.51, 19.6], [7.16, 7.26, 20.56], [7.16, 0.89, 21.42], [7.16, 3.62, 22.3], [7.16, 6.34, 23.23], [0.0, 4.57, 2.01], [0.0, 1.76, 2.96], [0.0, 8.17, 3.75], [0.0, 5.43, 4.73], [0.0, 2.7, 5.67], [-0.0, -0.0, 6.52], [-0.0, 6.35, 7.38], [-0.01, 3.58, 8.39], [-0.03, 0.86, 9.25], [-0.02, 7.27, 10.08], [-0.0, 4.54, 11.04], [0.06, 8.09, 13.07], [0.0, 4.54, 15.11], [-0.02, 7.27, 16.07], [-0.03, 0.86, 16.89], [-0.01, 3.58, 17.76], [-0.0, 6.34, 18.76], [-0.0, -0.0, 19.63], [0.0, 2.7, 20.48], [0.0, 5.43, 21.41], [0.0, 8.17, 22.4], [0.0, 1.77, 23.18], [0.0, 4.57, 24.14], [2.86, 4.57, 2.01], [2.86, 1.77, 2.96], [2.86, 8.17, 3.74], [2.86, 5.43, 4.74], [2.86, 2.7, 5.67], [2.87, -0.0, 6.52], [2.87, 6.34, 7.39], [2.85, 3.6, 8.35], [2.88, 0.9, 9.3], [2.9, 7.24, 10.05], [2.84, 4.47, 11.07], [2.88, 1.81, 11.87], [2.84, 8.14, 13.07], [2.88, 1.81, 14.27], [2.84, 4.47, 15.08], [2.9, 7.24, 16.1], [2.88, 0.9, 16.85], [2.85, 3.6, 17.79], [2.88, 6.34, 18.76], [2.87, -0.0, 19.63], [2.86, 2.7, 20.48], [2.86, 5.43, 21.41], [2.86, 8.17, 22.41], [2.86, 1.77, 23.18], [2.86, 4.57, 24.14], [5.73, 4.57, 2.01], [5.73, 1.77, 2.96], [5.73, 8.17, 3.73], [5.73, 5.43, 4.73], [5.73, 2.7, 5.66], [5.73, -0.0, 6.51], [5.73, 6.34, 7.38], [5.75, 3.6, 8.36], [5.75, 0.89, 9.34], [5.73, 7.29, 10.09], [5.76, 4.47, 11.09], [5.64, 1.85, 11.9], [5.74, 8.1, 13.07], [5.65, 1.85, 14.25], [5.76, 4.47, 15.06], [5.73, 7.29, 16.06], [5.75, 0.89, 16.81], [5.75, 3.6, 17.78], [5.73, 6.34, 18.76], [5.73, -0.0, 19.64], [5.73, 2.7, 20.48], [5.73, 5.43, 21.42], [5.73, 8.17, 22.41], [5.73, 1.77, 23.18], [5.73, 4.57, 24.14], [0.97, 1.19, 13.07]], "top_of_the_easiest_route_A": [[1.43, 5.4, 0.0], [1.43, 2.71, 1.27], [1.43, 0.0, 1.85], [1.43, 0.0, 24.29], [1.43, 2.71, 24.87], [4.3, 5.4, 0.0], [4.3, 2.71, 1.27], [4.3, 0.0, 1.85], [4.3, 0.0, 24.29], [4.3, 2.71, 24.87], [7.16, 5.4, 0.0], [7.16, 2.71, 1.27], [7.16, 0.0, 1.85], [7.16, 0.0, 24.29], [7.16, 2.71, 24.87], [0.0, 1.01, 0.0], [0.0, 7.2, 1.18], [0.0, 7.2, 24.96], [2.86, 1.01, 0.0], [2.86, 7.2, 1.18], [2.86, 7.2, 24.96], [5.73, 1.01, 0.0], [5.73, 7.2, 1.18], [5.73, 7.2, 24.96], [1.44, 6.32, 2.92], [1.45, 3.6, 3.85], [1.46, 0.87, 4.72], [1.46, 7.22, 5.58], [1.46, 4.46, 6.55], [1.49, 1.74, 7.45], [1.5, 8.11, 8.28], [1.5, 5.36, 9.18], [1.42, 2.65, 10.16], [1.49, 8.94, 11.04], [1.49, 6.33, 11.77], [1.44, 3.79, 13.09], [1.42, 6.42, 14.34], [1.39, 9.1, 14.97], [1.34, 2.75, 15.95], [1.4, 5.5, 16.93], [1.4, 8.2, 17.81], [1.4, 1.82, 18.66], [1.4, 4.56, 19.61], [1.41, 7.29, 20.55], [1.42, 0.92, 21.4], [1.42, 3.64, 22.29], [1.42, 6.35, 23.23], [4.3, 6.32, 2.91], [4.31, 3.6, 3.85], [4.31, 0.87, 4.71], [4.32, 7.22, 5.57], [4.33, 4.46, 6.55], [4.34, 1.74, 7.48], [4.34, 8.14, 8.3], [4.34, 5.36, 9.22], [4.36, 2.64, 10.28], [4.38, 9.09, 11.28], [4.34, 6.31, 11.79], [4.29, 3.64, 13.06], [4.27, 6.38, 14.34], [4.26, 9.09, 14.88], [4.21, 2.8, 16.05], [4.27, 5.48, 16.92], [4.27, 8.21, 17.8], [4.26, 1.83, 18.66], [4.27, 4.56, 19.6], [4.28, 7.3, 20.55], [4.28, 0.92, 21.4], [4.28, 3.64, 22.29], [4.29, 6.35, 23.23], [7.17, 6.32, 2.92], [7.18, 3.6, 3.85], [7.18, 0.87, 4.72], [7.18, 7.22, 5.58], [7.18, 4.46, 6.56], [7.17, 1.74, 7.46], [7.18, 8.1, 8.28], [7.18, 5.37, 9.19], [7.23, 2.6, 10.28], [7.29, 8.87, 11.01], [7.2, 6.31, 11.77], [7.21, 3.72, 13.12], [7.12, 6.41, 14.34], [7.12, 9.19, 14.82], [7.16, 2.75, 15.94], [7.12, 5.5, 16.93], [7.12, 8.2, 17.81], [7.12, 1.83, 18.66], [7.14, 4.56, 19.6], [7.13, 7.29, 20.55], [7.14, 0.92, 21.4], [7.15, 3.64, 22.29], [7.15, 6.35, 23.23], [0.01, 4.56, 2.01], [0.01, 1.76, 2.96], [0.02, 8.16, 3.75], [0.02, 5.4, 4.75], [0.02, 2.67, 5.67], [0.03, -0.04, 6.49], [0.04, 6.29, 7.37], [0.01, 3.52, 8.39], [0.05, 0.8, 9.17], [0.07, 7.18, 10.0], [0.05, 4.53, 10.99], [0.02, 8.07, 13.05], [-0.03, 4.61, 15.12], [-0.05, 7.35, 16.01], [-0.07, 0.9, 16.83], [-0.04, 3.65, 17.77], [-0.03, 6.4, 18.76], [-0.03, 0.03, 19.6], [-0.02, 2.73, 20.46], [-0.02, 5.46, 21.42], [-0.01, 8.19, 22.4], [-0.01, 1.78, 23.18], [-0.01, 4.58, 24.14], [2.87, 4.56, 2.01], [2.87, 1.76, 2.96], [2.88, 8.15, 3.73], [2.89, 5.4, 4.74], [2.9, 2.66, 5.67], [2.91, -0.04, 6.49], [2.92, 6.3, 7.37], [2.92, 3.54, 8.37], [2.94, 0.87, 9.36], [2.94, 7.22, 10.06], [2.89, 4.4, 11.08], [2.69, 1.78, 11.93], [2.87, 8.07, 13.03], [2.8, 1.92, 14.28], [2.8, 4.54, 15.09], [2.85, 7.34, 16.03], [2.81, 0.93, 16.79], [2.81, 3.67, 17.81], [2.84, 6.4, 18.75], [2.84, 0.03, 19.6], [2.84, 2.73, 20.46], [2.85, 5.46, 21.42], [2.85, 8.19, 22.41], [2.86, 1.78, 23.17], [2.86, 4.58, 24.14], [5.74, 4.56, 2.01], [5.74, 1.76, 2.95], [5.74, 8.15, 3.73], [5.75, 5.4, 4.73], [5.75, 2.66, 5.67], [5.75, -0.04, 6.47], [5.74, 6.31, 7.37], [5.76, 3.51, 8.42], [5.77, 0.84, 9.35], [5.72, 7.24, 10.07], [5.79, 4.44, 11.06], [6.62, 1.48, 12.38], [5.77, 8.01, 13.02], [5.55, 1.99, 14.35], [5.7, 4.52, 15.09], [5.7, 7.36, 16.01], [5.7, 0.94, 16.79], [5.71, 3.66, 17.79], [5.7, 6.39, 18.75], [5.7, 0.04, 19.6], [5.7, 2.73, 20.46], [5.71, 5.46, 21.42], [5.71, 8.19, 22.41], [5.72, 1.78, 23.18], [5.72, 4.58, 24.14], [0.39, 1.36, 12.84]]}, "notes_on_the_results": {"doubts": ["For Si in place of Ni, with one Ni vacancy, at the boundary: its route along [1-30] passes a form with an atom on another element's site, and such routes weren't sought systematically.", "For Si in place of Ni, with one Ni vacancy, in the perfect crystal: its lowest form has an atom on another element's site, and might come apart. Such forms weren't sought systematically, so other cells may have one that was missed. In r²SCAN, at the relaxations' settings, it lies 0.13 eV under the lowest relaxed form with none, from which its barriers would be that much lower.", "For Si in place of Ni, with one Ni vacancy, in the perfect crystal: its route in any direction passes a form with an atom on another element's site, and such routes weren't sought systematically."]}, "run_times": ["search for forms and paths on the learned potential PET-MAD, 2 runs (127 to 167 atoms): 34 to 6,818 s each on 16 vCPUs (AMD EPYC, AMD EPYC 9755).", "r²SCAN relaxations of forms, paths and saddles in the DFT code, 46 runs (127 to 167 atoms): 164 to 5,800 s each on 8 vCPUs (AMD EPYC, AMD EPYC 9755, Intel Xeon).", "search for forms and paths on the learned potential PET-MAD, 13 runs (127 to 167 atoms): 2 to 1,146 s each on 8 vCPUs (AMD EPYC, AMD EPYC 9755, Intel Xeon).", "r²SCAN single point, with a search for lower electronic states, in the DFT code, 15 runs (127 to 167 atoms): 32 to 53 s each on one H100.", "PBEsol stresses of the perfect crystal, for its lattice, in the DFT code (2 atoms): 5 s on 16 vCPUs (AMD EPYC).", "PBEsol single point, with a search for lower electronic states, in the DFT code, 4 runs (127 to 167 atoms): 21 to 22 s each on one H100.", "RPBE stresses of the perfect crystal, for its lattice, in the DFT code (2 atoms): 7 s on 16 vCPUs (AMD EPYC).", "RPBE single point, with a search for lower electronic states, in the DFT code, 5 runs (127 to 167 atoms): 18 to 27 s each on one H100.", "r²SCAN single point, with a search for lower electronic states, in the DFT code, 2 runs (128 to 168 atoms): 32 to 44 s each on one H200.", "PBEsol single point, with a search for lower electronic states, in the DFT code, 2 runs (128 to 168 atoms): 24 to 25 s each on one H200.", "RPBE single point, with a search for lower electronic states, in the DFT code (168 atoms): 22 s on one H200.", "r²SCAN relaxations of forms, paths and saddles in the DFT code, 5 runs (127 atoms): 9 to 17 s each on one H100.", "force constants on the learned potential PET-MAD, from which DFT's optimiser starts, 3 runs (127 atoms): 29 to 68 s each on 8 vCPUs (AMD EPYC 9755).", "r²SCAN single point, with a search for lower electronic states, in the DFT code, 3 runs (127 atoms): 204 to 455 s each on 16 vCPUs (AMD EPYC, Intel Xeon).", "PBEsol single point, with a search for lower electronic states, in the DFT code (127 atoms): 64 s on 16 vCPUs (AMD EPYC).", "RPBE single point, with a search for lower electronic states, in the DFT code (127 atoms): 53 s on 16 vCPUs (AMD EPYC)."]}